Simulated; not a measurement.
{"formula": "SrAg2Sn2", "space_group": "C2/m", "property": "Bader charges", "method": {"name": "r²SCAN, with Bader's analysis of the density", "program": "our DFT code", "known_error": "In our tests on over 100 crystals, our DFT code's and VASP's mean charges of an element differed by 0.01 e in the median, and by about 0.3 e at most, in perchlorates, where our DFT code's match a calculation with all the electrons."}, "notes": ["A Bader charge is not an oxidation state: in a salt it's usually smaller, and in an alloy it also counts how the atoms share the space.", "Our own script averages the atoms' charges, and gives any maximum of the density on a bond between two like atoms of a non-metal or metalloid to those atoms.", "Electrons between the atoms, as in an electride, count as an atom's unless the density has a maximum there.", "The values leave out spin–orbit coupling."], "structure": {"cell": {"a": 12.424, "b": 4.698, "c": 4.717, "beta": 111.22}, "sites": [["Sr", "2a", 0, 0, 0], ["Ag", "4i", 0.2495, 0, 0.779], ["Sn", "4i", 0.378, 0, 0.3989]], "relaxed_in": "r²SCAN", "starting_structure": "a guess, made by putting other elements into another crystal's structure, and relaxing or resizing it with learned potentials"}, "values": {"mean_charges_e": {"Sr": 1.42, "Ag": -0.4, "Sn": -0.31}, "mean_basin_volumes_Å3": {"Sr": 21.1, "Ag": 24.0, "Sn": 29.7}}, "ground_state": {"method": "r²SCAN", "program": "our DFT code", "energy_above_hull_meV_per_atom": 0, "magnetic_order": "none"}, "run_times": {"this_property": ["Our DFT code, r²SCAN single point with Bader charges (5 atoms, 864 k-points): 33 s on 4 vCPUs (AMD EPYC)."]}}